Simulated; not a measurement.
{"formula": "In2SiS3", "space_group": "P-1", "property": "effective masses", "method": {"name": "r²SCAN+rVV10 without spin–orbit coupling or phonons, as the bare bands' conductivity masses, averaged over each edge's carriers at 300 K", "program": "The DFT code and BoltzTraP2 26.3.1", "known_error": "In our tests against HSE06 with spin–orbit coupling, r²SCAN's mean masses were 8% off for the electrons of 12 semiconductors and 13% off for the holes of nine, which were mostly too light."}, "notes": ["A carrier's mass is the harmonic mean over directions.", "The distance to the next band is the least at one k-point, among the states within 0.1 eV of the edge.", "Spin–orbit coupling on its heavy atoms can change the masses markedly.", "Coordinates of k are in the reciprocal axes of the conventional cell."], "caution": "The crystal's structure or ground state is in some doubt; see the notes after the results.", "structure": {"cell": {"a": 6.379, "b": 6.73, "c": 8.462, "alpha": 107.47, "beta": 94.14, "gamma": 116.65}, "sites": [["In", "2i", 0.0952, 0.361, 0.1767], ["In", "2i", 0.3612, 0.2504, 0.5639], ["Si", "2i", 0.4534, 0.0316, 0.1673], ["S", "2i", 0.1092, 0.9488, 0.2095], ["S", "2i", 0.279, 0.8249, 0.6094], ["S", "2i", 0.4385, 0.728, 0.9718]], "relaxed_in": "r²SCAN+rVV10", "starting_structure": "a guess, made by putting other elements into another crystal's structure, and relaxing or resizing it with learned potentials"}, "values": {"electron_mass_mₑ": 0.46, "electron_masses_by_direction_mₑ": {"at 26° from the normal to the ab plane": 0.21, "at 16° from b": 0.69, "at 26° from a": 3.5}, "electron_density_of_states_mass_mₑ": 1.2, "effective_density_of_conduction_states_at_300_K_per_cm3": 3.1e+19, "conduction_bottom_at": "near k = (0.21, −0.52, 0.31)", "distance_to_the_next_conduction_band_eV": 0.42, "hole_mass_mₑ": 0.49, "hole_masses_by_direction_mₑ": {"at 13° from b": 0.3, "at 28° from the normal to the ab plane": 0.42, "at 38° from the normal to the bc plane": 2.4}, "hole_density_of_states_mass_mₑ": 0.91, "effective_density_of_valence_states_at_300_K_per_cm3": 2.2e+19, "valence_top_at": "near k = (0.43, −0.52, 0.07)", "distance_to_the_next_valence_band_eV": 0.55}, "ground_state": {"method": "r²SCAN+rVV10", "program": "dft", "energy_above_hull_meV_per_atom": 83, "magnetic_order": "none"}, "notes_on_the_results": {"notes": ["The remaining notes are on the crystal's structure and ground state.", "The crystal's strongest bonds, judged by their lengths, formed layers before its relaxation, and now form a three-dimensional network.", "At its size, the gap in r²SCAN+rVV10 is typically 20 to 40% too narrow, by our tests, and can be under half the real one."]}, "run_times": {"this_property": ["r²SCAN+rVV10 single point with band energies, 6 runs (12 atoms, 90 k-points): from 7 s (bands at 2 k-points) to 16 s (bands at 320 k-points) on 16 vCPUs (AMD EPYC), summing to 72 s.", "BoltzTraP2, band interpolation and Boltzmann transport (12 atoms, 3 bands, 607 irreducible k-points): 7 s on 4 vCPUs (AMD EPYC).", "Together these used 20 vCPU-minutes."]}}